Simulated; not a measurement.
{"formula": "CaRuSn4", "space_group": "I4/mcm", "property": "Bader charges", "method": {"name": "r²SCAN, with Bader's analysis of the density", "program": "our DFT code", "known_error": "In our tests on over 100 crystals, our DFT code's and VASP's mean charges of an element differed by 0.01 e in the median, and by about 0.3 e at most, in perchlorates, where our DFT code's match a calculation with all the electrons."}, "notes": ["A Bader charge is not an oxidation state: in a salt it's usually smaller, and in an alloy it also counts how the atoms share the space.", "Our own script averages the atoms' charges, and gives any maximum of the density on a bond between two like atoms of a non-metal or metalloid to those atoms.", "Electrons between the atoms, as in an electride, count as an atom's unless the density has a maximum there.", "The values leave out spin–orbit coupling."], "structure": {"cell": {"a": 6.764, "c": 12.821}, "sites": [["Ca", "4c", 0, 0, 0], ["Ru", "4a", 0, 0, 0.25], ["Sn", "16l", 0.1564, 0.6564, 0.1557]], "relaxed_in": "r²SCAN", "starting_structure": "a guess, made by putting other elements into another crystal's structure, and relaxing or resizing it with learned potentials"}, "values": {"mean_charges_e": {"Ca": 1.36, "Ru": -0.89, "Sn": -0.12}, "mean_basin_volumes_Å3": {"Ca": 14.5, "Ru": 20.8, "Sn": 27.8}}, "ground_state": {"method": "r²SCAN", "program": "our DFT code", "energy_above_hull_meV_per_atom": 57, "magnetic_order": "none"}, "run_times": {"this_property": ["Our DFT code, r²SCAN single point with Bader charges (12 atoms, 288 k-points): 23 s on 4 vCPUs (AMD EPYC)."]}}